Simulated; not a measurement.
{"material": "Pnma Pd₃B(001) on F-43m InAs(110)", "family": "metals on semiconductors and insulators", "design": {"substrate": "InAs", "film": "Pd3B", "fit": 1}, "method": "One abrupt interface between two stoichiometric slabs in vacuum, at 0 K, with the film strained to the substrate. Each crystal was relaxed beforehand in r²SCAN+rVV10 in VASP. The learned potential PET-MAD ranked its faces and endings, and with D3 chose the arrangement, and but for a ferromagnet set the film's thinning and inner displacements and each slab's far face, which DFT holds as they are. r²SCAN+rVV10 in our DFT code (PAW, 480 eV, dipole correction) relaxed up to 6 Å on each side of the interface, and the same atoms of each slab alone, for up to three pairs of endings. The values are those of the pair with the highest work of separation less what its two cuts cost in the potential. Band edges are those of the unstrained bulk crystals in HSE06, plus any spin–orbit shift from r²SCAN in VASP, lined up by the atoms' potentials in each slab's middle, and followed to the interface along any field there.", "check_against_measurements": {"summary": "The barriers were compared with published measurements on 249 pairs, whatever face was measured and with a pair's two barriers related by its measured gap, and were 0.45 eV off for electrons and 0.53 for holes (root mean square), with the largest misses on wide gaps. Their differences between two substrates under one metal beat predicting none, though for electrons only narrowly without the gaps of over 5 eV, but those between two metals on one substrate didn't: they were 0.44 eV off against 0.38, though 70% of those measured at 0.2 eV or more had the right sign. The works were compared with those of 62 pairs, mostly from liquid drops on ceramics or glass and then raised by 28% (the median by which the solid metals' calculated surface energies exceed their liquids' measured surface tensions), and were 0.76 J/m² too high on average, most of all on nitrides, SiC and diamond, and their differences were worse than predicting none (1.04 against 0.54 J/m²). The dipole is unchecked. Where two metals' barriers were calculated to differ by 0.65 eV or more, the measured difference was typically a third of that, so a ranking of metals is the calculation's, and may not hold in real contacts. The 25 electron barriers that were calculated at 0.6 eV or less, with 1.5 eV or more for holes, were 0.5 eV too low on average. About a fifth of the library was added after this comparison: most of its magnets, ordered alloys and semimetals, every crystal of over 24 atoms, and those with Pr, Nd or a noble gas. Eleven electron barriers with those metals, seven of them Cr's, were then 0.77 eV off, or 0.43 without Cr on BN, which was 2.2 eV too low. Three more were stopped unfinished.", "properties": {"electron barrier": {"bar": "missed, with an error in a change of substrate of 0.63 eV, against a bar of 0.40 and 1.31 for predicting no change", "least_change_taken_as_resolved": "0.65 eV"}, "hole barrier": {"bar": "missed, with an error in a change of substrate of 0.80 eV, against a bar of 0.40 and 1.71 for predicting no change", "least_change_taken_as_resolved": "0.8 eV"}}, "failed": {"a barrier's change between two metals on one substrate": "an error of 0.44 eV, against a bar of 0.40 and 0.38 for predicting no change", "work of separation": "an error in a change of 1.04 J/m², against a bar of 0.45 and 0.54 for predicting no change"}}, "warnings": ["Nothing tests whether the two crystals would react, or whether this interface could be grown. Other faces, endings or oxygen contents can give very different values."], "caution": "Some of these results are doubtful; see the notes after them.", "substrate": {"formula": "InAs", "space_group": "F-43m", "lattice_lengths_A": [6.088, 6.088, 6.088], "face": "(110)", "cells_in_the_ending": 1, "outer_planes_before_relaxing": "InAs, InAs at 2.2 Å", "hse06_gap_eV": 0.29, "spin_orbit_coupling_included": true, "bare_ionisation_energy_eV": 5.13, "bare_electron_affinity_eV": 4.84}, "film": {"formula": "Pd3B", "space_group": "Pnma", "lattice_lengths_A": [5.474, 7.608, 4.852], "face": "(001)", "cells_in_the_ending": 1, "outer_planes_before_relaxing": "B, Pd₃ at 0.5 Å, Pd₃ at 1.3 Å, B at 1.8 Å", "bare_work_function_eV": 5.01}, "fit": "2 cells of Pd₃B(001) on 3 of InAs(110), with [010] along [1-1-2], in 78.6 Å² and 146 atoms; the film is strained by −2.0% and −3.7% in the plane and +3.6% along its normal", "values": {"electron_barrier_eV": -0.31, "hole_barrier_eV": 0.6, "work_of_separation_J_per_m2": 1.7, "shortest_distance_across_A": 2.07, "interface_dipole_eV": 0.49}, "standard_errors": {"electron_barrier_eV": 0.31, "hole_barrier_eV": 0.31}, "definitions": {"electron_barrier_eV": "The substrate's conduction edge less the Fermi level.", "hole_barrier_eV": "The Fermi level less the substrate's valence edge.", "work_of_separation_J_per_m2": "The energy to part the interface into two relaxed slabs, with the film still strained.", "shortest_distance_across_A": "The shortest distance between an atom of the substrate and one of the film.", "interface_dipole_eV": "How far joining raises the film's levels against the substrate's, from where a common vacuum level puts them.", "standard_errors": "Rough allowances for tied endings, a field in a slab or charge in r²SCAN's bands. They aren't statistical, and leave out the method's own error."}, "search": ["the learned potential PET-MAD, with D3's dispersion, relaxed 32 placings, and has a work of separation of 1.77 J/m² for this one", "InAs ends, before relaxing and in one cell of its face, in InAs, InAs at 2.2 Å", "Pd₃B ends, before relaxing and in one cell of its face, in B, Pd₃ at 0.5 Å, Pd₃ at 1.3 Å, B at 1.8 Å"], "other_endings": [], "bonding": "shortest distance across 2.07 Å (B–As, the film's atom first); contacts within 1.17 times their covalent radii and 0.7 Å of both atoms' shortest: B–As 1.3 per nm² at 2.07 Å, Pd–As 7.6 per nm² at 2.46–2.57 Å, Pd–In 15.3 per nm² at 2.59–3.10 Å", "structure": {"cell_A": [[4.305, 6.088, 0.0], [-8.609, 6.088, 0.0], [0.0, 0.0, 48.0]], "symbols": "In As In As In As In As In As In As In As In As In As In As In As In As In As In As In As In As In As In As In As In As In As In As In As In As In As In As In As In As In As In As In As In As In As B Pd Pd Pd Pd Pd Pd B B Pd Pd Pd Pd Pd Pd B B Pd Pd Pd Pd Pd Pd B B Pd Pd Pd Pd Pd Pd B B Pd Pd Pd Pd Pd Pd B B Pd Pd Pd Pd Pd Pd B B Pd Pd Pd Pd Pd Pd B B Pd Pd Pd Pd Pd Pd B B Pd Pd Pd Pd Pd Pd B B Pd Pd Pd Pd Pd Pd B", "substrate_atoms": 66, "positions_from_the_learned_potential_A": [[-4.3, 6.52, 7.46], [-2.15, 7.81, 6.73], [-2.14, 9.12, 9.04], [-4.3, 10.64, 9.17], [-4.3, 6.11, 11.32], [-2.15, 7.64, 11.26], [-2.15, 9.13, 13.44], [-4.3, 10.65, 13.44], [-4.3, 6.09, 15.59], [-2.15, 7.61, 15.59], [-2.15, 9.13, 17.74], [-4.3, 4.57, 17.74], [-4.3, 6.09, 19.89], [-2.15, 7.61, 19.89], [-2.15, 9.13, 22.04], [-4.3, 10.65, 22.04], [-4.32, 6.12, 24.13], [-2.13, 7.55, 24.12], [-2.15, 9.21, 26.1], [-4.37, 10.57, 26.31], [-4.27, 6.06, 28.37], [-2.14, 7.81, 28.33], [0.0, 0.43, 7.46], [-6.45, 7.81, 6.73], [-6.45, 9.12, 9.04], [0.01, 4.55, 9.17], [0.0, 0.02, 11.32], [-6.45, 7.64, 11.26], [-6.46, 9.13, 13.44], [0.0, 4.57, 13.44], [-4.3, 12.18, 15.59], [-6.46, 7.61, 15.59], [2.15, 3.04, 17.74], [-4.3, 10.65, 17.74], [0.0, 0.0, 19.89], [-6.46, 7.61, 19.89], [2.15, 3.04, 22.04], [0.0, 4.57, 22.04], [4.27, 6.11, 24.18], [-6.49, 7.6, 24.17], [2.07, 3.02, 26.31], [0.02, 4.65, 26.47], [-4.16, 11.06, 28.87], [-6.69, 7.2, 28.15], [0.0, 6.52, 7.46], [-2.15, 1.72, 6.73], [-2.14, 3.03, 9.04], [-4.3, 4.55, 9.17], [0.0, 6.11, 11.32], [-2.15, 1.55, 11.26], [-2.15, 3.04, 13.44], [-4.3, 4.57, 13.44], [-0.0, 6.09, 15.59], [2.15, 7.61, 15.59], [-2.15, 3.04, 17.74], [-0.0, 4.57, 17.74], [0.0, 6.09, 19.89], [2.15, 7.61, 19.89], [-2.15, 3.04, 22.04], [-4.3, 4.57, 22.04], [0.04, 6.06, 24.22], [-2.15, 1.55, 24.26], [-2.09, 3.09, 26.39], [-4.27, 4.56, 26.23], [-0.01, 6.14, 28.67], [-2.5, 2.14, 28.9], [0.32, 3.1, 41.27], [-4.17, 10.84, 41.21], [-4.37, 8.11, 41.21], [-5.96, 5.85, 41.21], [2.12, 3.51, 40.49], [0.53, 1.26, 40.49], [2.28, 6.28, 40.31], [-6.04, 7.6, 39.89], [-4.84, 11.31, 39.34], [-4.51, 6.52, 38.83], [-4.34, 9.31, 38.7], [-7.1, 5.43, 38.7], [2.12, 4.74, 37.93], [-0.63, 0.86, 37.93], [-6.66, 8.04, 37.85], [-2.65, 9.77, 37.35], [0.42, 3.03, 36.81], [-4.17, 10.84, 36.33], [-4.36, 8.06, 36.22], [-5.91, 5.85, 36.21], [2.08, 3.51, 35.43], [0.55, 1.29, 35.44], [2.28, 6.27, 35.31], [-6.05, 7.63, 34.83], [-4.77, 11.32, 34.29], [-4.51, 6.51, 33.93], [-4.35, 9.34, 33.75], [-7.02, 5.43, 33.7], [2.1, 4.77, 32.88], [-0.6, 0.87, 32.95], [-6.62, 8.02, 32.77], [-2.61, 9.81, 32.27], [0.53, 3.06, 31.77], [-4.13, 10.93, 31.45], [-4.35, 8.26, 31.14], [-5.62, 5.86, 31.05], [2.08, 3.58, 30.32], [0.63, 1.26, 30.37], [2.3, 6.25, 30.25], [-5.95, 7.72, 29.98], [-3.98, 6.14, 41.27], [0.13, 7.8, 41.21], [-0.06, 5.06, 41.21], [-1.66, 2.8, 41.21], [-2.18, 6.56, 40.49], [-3.77, 4.31, 40.49], [-2.03, 9.33, 40.31], [-1.74, 4.56, 39.89], [-0.53, 8.27, 39.34], [-0.21, 3.47, 38.83], [-0.04, 6.27, 38.7], [-2.79, 2.38, 38.7], [-2.19, 7.78, 37.93], [-4.93, 3.9, 37.93], [-2.36, 4.99, 37.85], [1.65, 6.73, 37.35], [-3.88, 6.07, 36.81], [0.13, 7.8, 36.33], [-0.05, 5.02, 36.22], [-1.6, 2.81, 36.21], [-2.2, 6.53, 35.45], [-3.76, 4.32, 35.42], [-2.01, 9.32, 35.31], [-1.71, 4.53, 34.86], [-0.47, 8.3, 34.29], [-0.19, 3.49, 33.78], [-0.05, 6.3, 33.72], [-2.76, 2.4, 33.71], [-2.23, 7.84, 32.9], [-4.9, 3.89, 32.84], [-2.4, 5.04, 32.81], [1.64, 6.77, 32.33], [-3.85, 6.43, 32.02], [0.1, 7.73, 31.31], [-0.08, 5.02, 31.16], [-1.52, 2.69, 31.17], [-2.39, 6.51, 30.42], [-3.78, 3.98, 30.0], [-2.12, 9.47, 30.14], [-2.03, 4.58, 30.76]], "relaxed_positions_A": [[-4.3, 6.52, 7.46], [-2.15, 7.81, 6.73], [-2.14, 9.12, 9.04], [-4.3, 10.64, 9.17], [-4.3, 6.11, 11.32], [-2.15, 7.64, 11.26], [-2.15, 9.13, 13.44], [-4.3, 10.65, 13.44], [-4.3, 6.09, 15.59], [-2.15, 7.61, 15.59], [-2.15, 9.13, 17.74], [-4.3, 4.57, 17.74], [-4.3, 6.09, 19.89], [-2.15, 7.61, 19.89], [-2.15, 9.13, 22.04], [-4.3, 10.65, 22.04], [-4.32, 6.11, 24.16], [-2.13, 7.56, 24.12], [-2.14, 9.24, 26.1], [-4.36, 10.6, 26.3], [-4.26, 6.14, 28.41], [-2.08, 7.84, 28.32], [0.0, 0.43, 7.46], [-6.45, 7.81, 6.73], [-6.45, 9.12, 9.04], [0.01, 4.55, 9.17], [0.0, 0.02, 11.32], [-6.45, 7.64, 11.26], [-6.46, 9.13, 13.44], [0.0, 4.57, 13.44], [-4.3, 12.18, 15.59], [-6.46, 7.61, 15.59], [2.15, 3.04, 17.74], [-4.3, 10.65, 17.74], [0.0, 0.0, 19.89], [-6.46, 7.61, 19.89], [2.15, 3.04, 22.04], [0.0, 4.57, 22.04], [4.27, 6.12, 24.19], [-6.48, 7.61, 24.17], [2.08, 3.05, 26.31], [0.02, 4.67, 26.47], [-4.2, 11.04, 28.89], [-6.71, 7.22, 28.12], [0.0, 6.52, 7.46], [-2.15, 1.72, 6.73], [-2.14, 3.03, 9.04], [-4.3, 4.55, 9.17], [0.0, 6.11, 11.32], [-2.15, 1.55, 11.26], [-2.15, 3.04, 13.44], [-4.3, 4.57, 13.44], [0.0, 6.09, 15.59], [2.15, 7.61, 15.59], [-2.15, 3.04, 17.74], [0.0, 4.57, 17.74], [0.0, 6.09, 19.89], [2.15, 7.61, 19.89], [-2.15, 3.04, 22.04], [-4.3, 4.57, 22.04], [0.03, 6.07, 24.23], [-2.16, 1.56, 24.25], [-2.08, 3.09, 26.42], [-4.26, 4.58, 26.27], [0.03, 6.12, 28.72], [-2.44, 2.11, 28.89], [0.31, 3.1, 41.3], [-4.18, 10.84, 41.24], [-4.38, 8.11, 41.24], [-5.97, 5.85, 41.24], [2.11, 3.51, 40.52], [0.52, 1.26, 40.52], [2.27, 6.28, 40.34], [-6.05, 7.6, 39.92], [-4.85, 11.31, 39.37], [-4.52, 6.52, 38.86], [-4.35, 9.31, 38.73], [-7.11, 5.43, 38.73], [2.11, 4.74, 37.96], [-0.64, 0.86, 37.96], [-6.67, 8.04, 37.88], [-2.66, 9.77, 37.38], [0.41, 3.03, 36.84], [-4.18, 10.84, 36.36], [-4.37, 8.06, 36.25], [-5.92, 5.85, 36.24], [2.08, 3.5, 35.45], [0.54, 1.29, 35.47], [2.27, 6.27, 35.34], [-6.06, 7.62, 34.85], [-4.79, 11.31, 34.32], [-4.5, 6.52, 33.95], [-4.35, 9.32, 33.76], [-7.03, 5.42, 33.74], [2.11, 4.76, 32.92], [-0.6, 0.86, 32.98], [-6.61, 8.0, 32.77], [-2.59, 9.82, 32.28], [0.5, 3.0, 31.79], [-4.12, 10.93, 31.48], [-4.34, 8.23, 31.13], [-5.64, 5.84, 31.09], [2.09, 3.55, 30.36], [0.59, 1.28, 30.33], [2.3, 6.23, 30.31], [-5.98, 7.67, 30.01], [-3.99, 6.14, 41.3], [0.12, 7.8, 41.24], [-0.07, 5.06, 41.24], [-1.67, 2.8, 41.24], [-2.19, 6.56, 40.52], [-3.78, 4.31, 40.52], [-2.04, 9.33, 40.34], [-1.75, 4.56, 39.92], [-0.54, 8.27, 39.37], [-0.22, 3.47, 38.86], [-0.05, 6.27, 38.73], [-2.8, 2.38, 38.73], [-2.2, 7.78, 37.96], [-4.94, 3.9, 37.96], [-2.37, 4.99, 37.88], [1.64, 6.73, 37.38], [-3.89, 6.07, 36.84], [0.12, 7.8, 36.36], [-0.06, 5.02, 36.25], [-1.61, 2.81, 36.24], [-2.21, 6.52, 35.48], [-3.76, 4.32, 35.46], [-2.03, 9.32, 35.35], [-1.71, 4.52, 34.87], [-0.49, 8.28, 34.34], [-0.19, 3.47, 33.8], [-0.05, 6.29, 33.75], [-2.76, 2.39, 33.74], [-2.22, 7.83, 32.92], [-4.9, 3.88, 32.91], [-2.39, 5.03, 32.82], [1.63, 6.76, 32.37], [-3.83, 6.41, 32.02], [0.08, 7.73, 31.36], [-0.08, 4.99, 31.2], [-1.56, 2.69, 31.21], [-2.37, 6.52, 30.42], [-3.78, 3.97, 30.0], [-2.14, 9.47, 30.16], [-2.02, 4.58, 30.74]], "largest_force_eV_per_A": 0.014}, "notes_on_the_results": {"known_limit": "The crystals have begun to react or mix, which the values include, where atoms have lost at least half of their shortest bonds to their own crystal and are bonded to the other: 1 Pd of Pd₃B (from B to As). Against measurements of liquid metals on crystals with a gap, this method's works of separation did worse than predicting no change. They are those of ideal, clean faces, and can be many times the measured ones, above all on diamond, SiC and nitrides. Our DFT code often warns that a k-mesh, which is shifted off Γ, lacks the crystal's symmetry. For 107 bulk crystals with that warning, the HSE06 gaps were within 0.1 eV of VASP's. Its effect on the slabs is untested.", "warnings": ["r²SCAN all but closes InAs's gap, so its edges are less sure.", "The Fermi level has reached r²SCAN's own conduction band, whose carriers hold it back, so the barriers are less sure. The edges are read just behind the relaxed atoms.", "A negative barrier's size isn't reliable, since the edges were corrected after the charge had settled, and the k-mesh misses the band's extremum. It means that there is little or no barrier, and that the other is about the gap.", "The interface has rearranged, moving an atom of In in InAs by 1.2 Å. The work includes that, and another search could end elsewhere."]}, "run_times": ["structure search with the learned potential PET-MAD and D3 (146 atoms): 251 s on 16 vCPUs (AMD EPYC).", "r²SCAN+rVV10 potentials and edges of a bulk crystal in our DFT code (2 atoms): 4 s on 16 vCPUs (AMD EPYC).", "HSE06 band edges of a bulk crystal in our DFT code (2 atoms): 6 s on 16 vCPUs (AMD EPYC).", "r²SCAN+rVV10 relaxation of a slab in our DFT code, 3 runs (66 to 146 atoms): 38 to 326 s each on 16 vCPUs (AMD EPYC, Intel Xeon).", "r²SCAN+rVV10 single point of a slab in our DFT code, 3 runs (66 to 146 atoms): 80 to 411 s each on 16 vCPUs (AMD EPYC, Intel Xeon)."]}